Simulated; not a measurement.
{"formula": "NaRa3PdO6", "space_group": "R-3c", "property": "Bader charges", "method": {"name": "r²SCAN, with Bader's analysis of the density", "program": "our DFT code", "known_error": "In our tests on over 100 crystals, our DFT code's and VASP's mean charges of an element differed by 0.01 e in the median, and by about 0.3 e at most, in perchlorates, where our DFT code's match a calculation with all the electrons."}, "notes": ["A Bader charge is not an oxidation state: in a salt it's usually smaller, and in an alloy it also counts how the atoms share the space.", "Our own script averages the atoms' charges, and gives any maximum of the density on a bond between two like atoms of a non-metal or metalloid to those atoms.", "Electrons between the atoms, as in an electride, count as an atom's unless the density has a maximum there.", "The values leave out spin–orbit coupling.", "The remaining notes are on the crystal's structure and ground state.", "Nearly all the compounds of Ra from which the hull is built are copies of like elements' compounds, so a missing competing phase is likelier than usual.", "Without a U, r²SCAN can turn an insulating oxide or halide with moments into a metal.", "r²SCAN can give a metal moments that are too large, or that the real one lacks, and can choose the wrong order."], "caution": "The crystal's structure or ground state is in some doubt; see the notes after the results.", "values": {"mean_charges_e": {"Na": 0.86, "Ra": 1.59, "Pd": 1.48, "O": -1.19}, "mean_basin_volumes_Å3": {"Na": 8.6, "Ra": 26.6, "Pd": 10.6, "O": 14.6}}, "structure": {"cell": {"a": 10.347, "c": 12.099}, "sites": [["Na", "6a", 0, 0, 0.25], ["Ra", "18e", 0.3586, 0, 0.25], ["Pd", "6b", 0, 0, 0], ["O", "36f", 0.0166, 0.1651, 0.4007]], "relaxed_in": "r²SCAN", "starting_structure": "a guess, made by putting other elements into another crystal's structure, with its cell estimated from like compounds, by learned potentials and a fit to DFT's volumes"}, "ground_state": {"method": "r²SCAN", "program": "our DFT code", "energy_above_hull_meV_per_atom": 0, "magnetic_order": "ferromagnetic"}, "notes_on_the_results": {"notes": ["The remaining notes are on the crystal's structure and ground state.", "The Pd ions lie on a symmetry axis and, by a rough count from the net moment, may have their d level partly filled. Uniform strains that split it led to no clearly lower state, but no run started from a Jahn–Teller distortion that alternates from ion to ion. So r²SCAN could have missed a gap that needs such a distortion, or an order of the orbitals or charges.", "The ground state's Fermi level lies about 0.2 eV below a gap of about 2.1 eV, with 2 holes between them for every 22 atoms."]}, "run_times": {"this_property": ["Our DFT code, r²SCAN single point with Bader charges (22 atoms, 256 k-points, spin-polarised): 2.2 min on 16 vCPUs (Intel Xeon)."]}}